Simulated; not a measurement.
{"formula": "La3Pd7B2", "space_group": "R-3m", "property": "Bader charges", "method": {"name": "r²SCAN, with Bader's analysis of the density", "program": "our DFT code", "known_error": "In our tests on over 100 crystals, our DFT code's and VASP's mean charges of an element differed by 0.01 e in the median, and by about 0.3 e at most, in perchlorates, where our DFT code's match a calculation with all the electrons."}, "notes": ["Sites are numbered by element in the order of the structure's list, and are given only where an element's atoms differ by 0.05 e or more.", "A Bader charge is not an oxidation state: in a salt it's usually smaller, and in an alloy it also counts how the atoms share the space.", "Our own script averages the atoms' charges, and gives any maximum of the density on a bond between two like atoms of a non-metal or metalloid to those atoms.", "Electrons between the atoms, as in an electride, count as an atom's unless the density has a maximum there."], "values": {"mean_charges_e": {"La": 1.39, "Pd": -0.6, "B": 0.03}, "charges_of_unlike_sites_e": {"La1": 1.51, "La2": 1.32, "Pd1": -0.76, "Pd2": -0.58}, "mean_basin_volumes_Å3": {"La": 21.0, "Pd": 18.5, "B": 7.7}}, "structure": {"cell": {"a": 5.578, "c": 23.182}, "sites": [["La", "3a", 0, 0, 0], ["La", "6c", 0, 0, 0.1444], ["Pd", "3b", 0, 0, 0.5], ["Pd", "18h", 0.1665, 0.8335, 0.398], ["B", "6c", 0, 0, 0.3315]], "relaxed_in": "r²SCAN", "starting_structure": "a guess, made by putting other elements into a structure that a learned potential had relaxed, and scaling its cell"}, "ground_state": {"method": "r²SCAN", "program": "our DFT code", "energy_above_hull_meV_per_atom": 121, "magnetic_order": "none"}, "run_times": {"this_property": ["Our DFT code, r²SCAN single point with Bader charges (12 atoms, 500 k-points): 44 s on 4 vCPUs (Intel Xeon)."]}}